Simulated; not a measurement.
{"formula": "Nb15MoO41", "space_group": "C2", "property": "orbital make-up of the electronic states", "method": {"name": "r²SCAN, with Löwdin's projections of the states", "program": "our DFT code", "known_error": "In our tests on 61 crystals, our DFT code and VASP agreed within 0.05 eV on a centre and 1 point on a share nine times in ten, but another choice of orbitals often changes a share by 10 to 60% of itself, and typically moves a centre by 0.1 eV, or by 0.3 for an early metal's d and 0.7 for a metal's p."}, "notes": ["Our DFT code projects the states on free atoms' orbitals, made orthogonal by Löwdin's method, and our own script averages over energy, so counts and shares are approximate.", "A shell's centre is the mean energy of the middle 80% of its filled states, over all its element's atoms, and its marks are the means around their 10% and 90% points. Its count includes its share of the bonds, so a formally empty shell has one too.", "What a shell has below the lowest energy that is counted, as in the 2s bands of N, O and F, is left out, so its count can be short.", "Energies are from the Fermi level, and states are counted down to −12 eV. A shell may have gaps between its marks, so its centre is a mean and needn't be a level. Weight in a distant band can pull a mark far out, and the centre too.", "Densities of states are of both spins, and are converged to about 5%, except beside narrow peaks and in dips. Those at the Fermi level are averaged over about 0.1 eV, so beside a steep edge they take in its tail.", "The rest of the states lies in shells that aren't named, such as most elements' outer s, or in no orbital, as between the atoms. Most metals' empty p shells aren't projected on, so their neighbours' counts and shares take in part of that weight.", "The remaining notes are on the crystal's structure and ground state.", "Without a U, r²SCAN can turn an insulating oxide or halide with moments into a metal.", "r²SCAN can give a metal moments that are too large, or that the real one lacks, and can choose the wrong order."], "caution": "The crystal's structure or ground state is in some doubt; see the notes after the results.", "values": {"filled_shells": {"Nb 4d": {"electrons_per_atom": 2.5, "centre_eV": -3.71, "lower_mark_eV": -5.3, "upper_mark_eV": -1.9}, "Mo 4d": {"electrons_per_atom": 3.4, "centre_eV": -4.17, "lower_mark_eV": -5.2, "upper_mark_eV": -2.3}, "O 2p": {"electrons_per_atom": 4.8, "centre_eV": -2.41, "lower_mark_eV": -4.8, "upper_mark_eV": -0.7}}, "states_at_the_fermi_level_per_eV_per_atom": 0.095, "mean_states_per_eV_per_atom_in_ranges_from_the_fermi_level": {"−1.5 to 0 eV": 0.81, "−0.3 to 0 eV": 0.31, "0 to 0.3 eV": 0.055, "0 to 1.5 eV": 0.012}, "shares_at_the_fermi_level_percent": {"O 2p": 99, "the rest": 1}, "states_at_the_fermi_level_per_eV_per_atom_of_its_element": {"Nb 4d": 0.001, "Mo 4d": 0.002, "O 2p": 0.13}}, "structure": {"cell": {"a": 22.409, "b": 3.837, "c": 20.352, "beta": 114.57}, "sites": [["Nb", "2a", 0, 0, 0], ["Nb", "4c", 0.0029, 0.9735, 0.269], ["Nb", "4c", 0.0992, 0.4772, 0.686], ["Nb", "4c", 0.1341, 0.9367, 0.1941], ["Nb", "4c", 0.1309, 0.9723, 0.9248], ["Nb", "4c", 0.1391, 0.9635, 0.4635], ["Nb", "4c", 0.2295, 0.468, 0.61], ["Nb", "4c", 0.2351, 0.4717, 0.8807], ["Mo", "2b", 0, 0.2198, 0.5], ["O", "2a", 0, 0.4807, 0], ["O", "4c", 0.0131, 0.4728, 0.7175], ["O", "4c", 0.0196, 0.4713, 0.5787], ["O", "4c", 0.0676, 0.966, 0.0992], ["O", "4c", 0.0686, 0.9689, 0.2388], ["O", "4c", 0.0682, 0.972, 0.8244], ["O", "4c", 0.0701, 0.9709, 0.5119], ["O", "4c", 0.0697, 0.9757, 0.9619], ["O", "4c", 0.0702, 0.9695, 0.3754], ["O", "4c", 0.0744, 0.9736, 0.6856], ["O", "4c", 0.1384, 0.4605, 0.2018], ["O", "4c", 0.1505, 0.4683, 0.4927], ["O", "4c", 0.1507, 0.4721, 0.9172], ["O", "4c", 0.1554, 0.4719, 0.6412], ["O", "4c", 0.1584, 0.4724, 0.78], ["O", "4c", 0.2056, 0.9718, 0.0218], ["O", "4c", 0.2055, 0.9678, 0.159], ["O", "4c", 0.2077, 0.9704, 0.4349], ["O", "4c", 0.2084, 0.9659, 0.2994], ["O", "4c", 0.2107, 0.9688, 0.583], ["O", "4c", 0.2128, 0.9718, 0.8849]], "relaxed_in": "r²SCAN", "starting_structure": "a guess, made by putting other elements into another crystal's structure, and relaxing or resizing it with learned potentials"}, "ground_state": {"method": "r²SCAN", "program": "our DFT code", "energy_above_hull_meV_per_atom": 23, "magnetic_order": "ferromagnetic", "kind_of_order_is_decided_in_this_method": false}, "notes_on_the_results": {"notes": ["Within 1.5 eV of the Fermi level the density of states, per eV and atom and averaged over about 0.1 eV, is highest (1.18) at −0.85 eV. Within 1.5 eV of the Fermi level it is lowest (0.000) at +1.35 eV.", "The remaining notes are on the crystal's structure and ground state.", "The magnetic order is undecided, since a rougher run with opposed spins, which are slight within the atomic spheres, ended near or below parallel spins and wasn't followed up.", "The ground state's Fermi level lies about 0.3 eV below a gap of about 2.1 eV, with 1 hole between them for every 57 atoms. A functional without exact exchange, or a high symmetry, can spread out a carrier that the real crystal traps."]}, "run_times": {"this_property": ["Our DFT code, r²SCAN single point with density of states (57 atoms, 10×10×10 k-mesh, 18×18×18 k-mesh for the density of states, spin-polarised): 4.9 h on 32 vCPUs (Intel Xeon)."]}}